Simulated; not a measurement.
{"formula": "Mg4P6N12Se", "space_group": "I-43m", "property": "Raman spectrum", "method": {"name": "harmonic modes at Γ, from force constants, Born charges and Raman tensors by perturbation theory in r²SCAN, with Placzek's formula for a powder's areas at 532 nm and 300 K, off resonance", "program": "The DFT code, with our own scripts for the modes, their symmetries and their areas", "known_error": "In our tests on 40 insulators, half of 110 measured Raman lines were met within 1.4%, and nine in ten within 7%; the line of largest area was the one that is measured strongest in 8 of 10 crystals (whose spectra we took from memory), and no efficiency was set against a measured one."}, "notes": ["Strongest means of largest area. Widths aren't calculated, and a narrow line may stand taller.", "Only a few kinds of bond are examined in naming a mode's motion, so it may also stretch others.", "Polar modes are given at their transverse frequencies, with only the Raman area that is scattered within about 15 cm⁻¹ of those. Their longitudinal and oblique waves scatter at other frequencies, and are left out of the lines, the total and the shares.", "Stability away from Γ wasn't calculated.", "The remaining notes are on the crystal's structure and ground state.", "The gap in r²SCAN is typically 20 to 30% too narrow, by our tests."], "structure": {"cell": {"a": 8.331}, "sites": [["Mg", "8c", 0.177, 0.177, 0.177], ["P", "12d", 0.25, 0.5, 0], ["N", "24g", 0.1436, 0.1436, 0.4202], ["Se", "2a", 0, 0, 0]], "relaxed_in": "r²SCAN", "starting_structure": "a guess, made by putting other elements into another crystal's structure, and relaxing or resizing it with learned potentials"}, "values": {"lines_allowed_by_symmetry": 18, "strongest_line_cm-1": 706, "strongest_line_percent_of_area": 60, "strongest_line_efficiency_1e-9_per_cm_per_sr": 61, "total_efficiency_1e-9_per_cm_per_sr": 100, "lines": [{"frequency_cm-1": 134, "symmetry": "T2", "area_percent_of_strongest": "<1", "kinetic_energy_and_motion": "Se 71%"}, {"frequency_cm-1": 207, "symmetry": "T2", "area_percent_of_strongest": 14, "kinetic_energy_and_motion": "N 66%, Mg 21%"}, {"frequency_cm-1": 288, "symmetry": "E", "area_percent_of_strongest": 1, "kinetic_energy_and_motion": "Mg 95%"}, {"frequency_cm-1": 293, "symmetry": "T2", "area_percent_of_strongest": 2, "kinetic_energy_and_motion": "Mg 78%"}, {"frequency_cm-1": 295, "symmetry": "A1", "area_percent_of_strongest": 4, "kinetic_energy_and_motion": "Mg 79%, N 21%"}, {"frequency_cm-1": 330, "symmetry": "T2", "area_percent_of_strongest": 4, "kinetic_energy_and_motion": "Mg 47%, N 43%"}, {"frequency_cm-1": 403, "symmetry": "E", "area_percent_of_strongest": "<1", "kinetic_energy_and_motion": "N 78%, P 21%"}, {"frequency_cm-1": 423, "symmetry": "A1", "area_percent_of_strongest": "<1", "kinetic_energy_and_motion": "N 82%, Mg 18%"}, {"frequency_cm-1": 448, "symmetry": "T2", "area_percent_of_strongest": 18, "kinetic_energy_and_motion": "N 76%"}, {"frequency_cm-1": 563, "symmetry": "T2", "area_percent_of_strongest": 5, "kinetic_energy_and_motion": "P 48%, N 48%"}, {"frequency_cm-1": 604, "symmetry": "T2", "area_percent_of_strongest": "<1", "kinetic_energy_and_motion": "N 47%, P 44%"}, {"frequency_cm-1": 673, "symmetry": "E", "area_percent_of_strongest": "<1", "kinetic_energy_and_motion": "P 53%, N 45%"}, {"frequency_cm-1": 706, "symmetry": "A1", "area_percent_of_strongest": 100, "kinetic_energy_and_motion": "N 97%"}, {"frequency_cm-1": 750, "symmetry": "E", "area_percent_of_strongest": 5, "kinetic_energy_and_motion": "N 84%"}, {"frequency_cm-1": 844, "symmetry": "T2", "area_percent_of_strongest": 1, "kinetic_energy_and_motion": "P 58%, N 42%; stretches P–N"}, {"frequency_cm-1": 890, "symmetry": "T2", "area_percent_of_strongest": 5, "kinetic_energy_and_motion": "P 50%, N 50%; stretches P–N"}, {"frequency_cm-1": 1036, "symmetry": "T2", "area_percent_of_strongest": 1, "kinetic_energy_and_motion": "N 84%, P 16%; stretches P–N"}, {"frequency_cm-1": 1145, "symmetry": "E", "area_percent_of_strongest": 4, "kinetic_energy_and_motion": "N 89%; stretches P–N"}], "optical_modes_by_where_symmetry_allows_them": {"Raman": "3A1 + 5E", "Raman and infrared": "10T2", "neither Raman nor infrared": "2A2 + 7T1"}, "mean_electronic_permittivity": 3.75}, "ground_state": {"method": "r²SCAN", "program": "dft", "energy_above_hull_meV_per_atom": 0, "magnetic_order": "none"}, "notes_on_the_results": {"notes": ["In the vibration at 706 cm⁻¹, with the largest move of an atom taken as 0.1 Å, the first-order changes of length include +0.04 Å for P–N (1.63 Å long), −0.10 Å for Mg–N (2.06 Å long) and +0.02 Å for Mg–Se (2.55 Å long)."]}, "run_times": {"this_property": ["r²SCAN DFPT Γ-point phonons, permittivity and Born charges with their ground state (23 atoms, 32 k-points, further k-points of its own for the field's response): 27 s on 16 vCPUs (AMD EPYC).", "r²SCAN DFPT Raman tensors and χ⁽²⁾ with their ground state (23 atoms, 3×3×3 k-mesh, further k-points of its own for the field's response): 42 s on 16 vCPUs (AMD EPYC).", "Together these used 18 vCPU-minutes."]}}